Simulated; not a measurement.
{"property": "migration barrier, by several methods", "host": "Si", "host_structure": "diamond-cubic", "defect": "interstitial Ti", "charge": 1, "unpaired_electrons": 3, "definition": "The highest point of the lowest path that was found on which the guest can travel without end in at least one direction, counted from the defect's lowest form (a form is a relaxed local minimum), at a fixed charge and spin. As for diffusion in equilibrium, the path needn't pass through that form, though a guest that starts there has to get out of it first. The guest may take a host atom's site while that atom stays beside it (within 3.3 Å for the lowest form, unless the path has a lower one, and about 4.7 Å on the way, or 0.3 Å more in the larger cell). It leaves out the energy to form the defect, and any trapping at others. That path is r²SCAN's, for travel in all three dimensions. A rough first look in r²SCAN tried the charges +2, +1 and 0. This one was taken as the lowest of those over part of the gap. It needn't be the stable one at a given Fermi level.", "in_every_method": "The structures are r²SCAN's, in fixed supercells on the host's r²SCAN lattice, and the other methods' values are at those. A method shares the doubts of those that it builds on. There is no zero-point, thermal or spin–orbit term, and the two functionals have no added dispersion term. The number of unpaired electrons is held. A charged cell has a uniform background, and no correction, which would nearly cancel in a barrier.", "check_against_measurements": "The measured barriers were of guests and vacancies, mostly in silicon, all under 2.1 eV, and none of a halogen. RPA+ and CCSD(T) came no nearer than r²SCAN. The search can miss a lower form or path, which no later method would mend, and a measured barrier can include trapping or be along a harder direction.", "methods": [{"method": "r²SCAN", "program": "dft", "how": "Plane-wave PAW DFT, on the host's r²SCAN lattice, with the supercell fixed and all atoms free. Forms were relaxed from many starts and joined by climbing-image elastic bands, in r²SCAN at 420 eV, in 64 sites with 2×2×2 k-points. The search then went on from its low forms and hops in 216 sites with one mean-value k-point. In all it took 62 relaxations and 22 bands in r²SCAN. r²SCAN's barrier is from single points on the deciding structures, at 520 eV with 2×2×2 k-points. Those runs were made earlier, and aren't among the times below.", "known_error": "It missed 20 measured barriers in covalent semiconductors by 0.11 eV on average (at worst 0.75 too low).", "barrier_eV": 1.96}, {"method": "HSE06", "program": "dft", "how": "r²SCAN's value, plus the change from r²SCAN to HSE06 in self-consistent single points, in 64 sites at 520 eV with 2×2×2 k-points.", "known_error": "It missed 20 measured barriers in covalent semiconductors by 0.14 eV on average (at worst 0.76 too low).", "barrier_eV": 1.93}, {"method": "RPA+ on r²SCAN's orbitals", "program": "dft", "how": "r²SCAN's value, plus the change from r²SCAN to exact exchange with random-phase correlation and a local short-range correction, evaluated once on r²SCAN's orbitals. That is for the whole cell of 64 sites at 500 eV, without the cores' correlation, at the one k-point (½, ½, 0).", "known_error": "It missed 19 measured barriers in covalent semiconductors by 0.11 eV on average (at worst 0.78 too low). Another k-point moved its change by up to 0.24 eV in a test with a small gap, and by 0.03 or less in four others.", "barrier_eV": 1.99, "each_run_with_its_scf": ["8.2 minutes on 32 vCPUs, with 16 GiB", "8.7 minutes on 32 vCPUs, with 16 GiB"]}, {"method": "RPA+ on HSE06's orbitals", "program": "dft", "how": "HSE06's value, plus the change from HSE06 to exact exchange with random-phase correlation and a local short-range correction, evaluated once on HSE06's orbitals. That is for the whole cell of 64 sites at 500 eV, without the cores' correlation, at the one k-point (½, ½, 0).", "known_error": "It missed 20 measured barriers in covalent semiconductors by 0.11 eV on average (at worst 0.77 too low). Other k-points moved its change by up to 0.05 eV in five hops in Si and Ge.", "barrier_eV": 1.96, "each_run_with_its_scf": ["9.9 minutes on 32 vCPUs, with 24 GiB", "11.8 minutes on 32 vCPUs, with 24 GiB"]}, {"method": "CCSD(T) embedded in RPA+", "program": "dft", "how": "The value in RPA+ on HSE06's orbitals, plus the change when coupled cluster with singles, doubles and perturbative triples replaces it for 55 electrons on and around 1 Ti and 7 Si, in the same cell and at the same k-point. It keeps about 8 to 11 virtual natural orbitals for each occupied one, with an MP2 correction for more. The rest of the crystal stays in RPA+.", "known_error": "It missed 20 measured barriers in covalent semiconductors by 0.11 eV on average (at worst 0.73 too low). A larger region or more virtual orbitals moved it by up to 0.03 eV in five simple closed-shell hops.", "barrier_eV": 2.03, "each_run_with_its_scf_and_rpa": ["61.2 minutes on 60 vCPUs, with 91 GiB", "37.6 minutes on 60 vCPUs, with 91 GiB"]}], "warnings_in_those_runs": {"correlation_precision": "With these settings, the correlated method runs partly below double precision."}, "structures": {"about": "r²SCAN's places in the smaller cell, in Å, of the atoms near the change, at the minimum and then at the saddle, where like atoms are paired by nearness. The saddle needn't lie beside the minimum, so the arrows needn't show a single hop, and an atom's periodic image may be nearer to the guest than the place that is shown. A star marks CCSD(T)'s region.", "unit_cell_ang": [[5.444, 0.0, 0.0], [0.0, 5.444, 0.0], [0.0, 0.0, 5.444]], "supercell_ang": [[0.0, -10.888, 0.0], [-10.888, 0.0, 0.0], [0.0, 0.0, -10.888]], "atoms": ["Ti* 0.00 0.00 0.00 → 0.68 0.68 0.68", "Si* 0.00 2.76 0.00 → -0.05 2.87 -0.05", "Si* 1.42 -1.43 1.43 → 1.40 -1.51 1.41", "Si* -1.43 1.43 1.42 → -1.54 1.40 1.46", "Si* 1.42 1.42 -1.43 → 1.46 1.40 -1.54", "Si* 2.76 0.00 0.00 → 2.89 -0.03 -0.10", "Si* 0.00 0.00 2.76 → -0.11 -0.03 2.90", "Si* -1.43 -1.43 -1.43 → -1.33 -1.33 -1.33", "Si 0.00 -2.77 0.00 → 0.00 -2.76 0.01", "Si 0.00 0.00 -2.77 → 0.01 0.00 -2.75", "Si -2.77 0.00 0.00 → -2.75 0.00 0.01"]}, "run_times": ["r²SCAN single point, in the DFT code, 2 runs (65 atoms): 22 to 27 s each on 16 vCPUs (AMD EPYC).", "HSE06 single point, in the DFT code, 2 runs (65 atoms): 125 to 214 s each on 16 vCPUs (AMD EPYC).", "RPA+ single point on r²SCAN's orbitals, in the DFT code, 2 runs (65 atoms): 497 to 526 s each on 32 vCPUs (AMD EPYC).", "RPA+ single point on HSE06's orbitals, in the DFT code, 2 runs (65 atoms): 599 to 708 s each on 32 vCPUs (AMD EPYC).", "CCSD(T) within RPA+ single point on HSE06's orbitals, in the DFT code, 2 runs (65 atoms): 2,259 to 3,672 s each on 60 vCPUs (Intel Xeon)."]}